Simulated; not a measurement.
{"material": "F-43m AlAs(110) on P6₃mc GaN(11-20)", "family": "junctions of semiconductors and insulators", "design": {"substrate": "GaN", "film": "AlAs", "fit": 1}, "method": "One abrupt interface between two stoichiometric slabs in vacuum, at 0 K, with the film strained to the substrate. Indices are on the axes of each space group's standard setting. Each crystal was relaxed beforehand in r²SCAN+rVV10 in VASP. The learned potential PET-MAD ranked its faces and endings, and with D3 chose the arrangement, and but for magnetic metals and some other magnets set the film's thinning and inner displacements and each slab's far face, which DFT holds as they are. r²SCAN+rVV10 in our DFT code (PAW, 480 eV, dipole correction) relaxed up to 6 Å on each side of the interface, and the same atoms of each slab alone, for up to three pairs of endings. The values are those of the pair with the highest work of separation less the cost of its two cuts, which is the potential's less what the bare slabs gain in DFT. Band edges are those of the unstrained bulk crystals in HSE06, plus any spin–orbit shift from r²SCAN in VASP, lined up by the atoms' potentials in each slab's middle, and followed to the interface along any field there.", "check_against_measurements": {"summary": "The valence offsets were compared with published measurements on 103 pairs, whatever face was measured, and the conduction offsets on 40, many of them derived from measured gaps. They were 0.91 and 0.93 eV off (root mean square). Half of the valence offsets were within 0.38 eV, but 19 missed by over 1 eV, and the worst by 3.9 eV. Sorted afterwards, those with a face that is said to be made neutral by a partly filled plane, or with a warning of a field, did no better than predicting no change, and those with a gap of over 6 eV were about 1.2 eV off. The work and the dipole are unchecked. About a fifth of the library was added after this comparison: most of its magnets, ordered alloys and semimetals, every crystal of over 24 atoms, and those with Pr, Nd or a noble gas.", "properties": {"valence offset": {"bar": "missed, with a mean error in a change of 0.92 eV, against a bar of 0.35 and 1.76 for predicting no change", "least_change_taken_as_resolved": "0.95 eV"}, "conduction offset": {"bar": "missed, with a mean error in a change of 0.70 eV, against a bar of 0.35 and 1.42 for predicting no change", "least_change_taken_as_resolved": "0.95 eV"}}}, "known_limit": "Our DFT code often warns that a k-mesh, which is shifted off Γ, lacks the crystal's symmetry. For 107 bulk crystals with that warning, the HSE06 gaps were within 0.1 eV of VASP's. Its effect on the slabs is untested.", "warnings": ["Nothing tests how far the two crystals would react in time, or whether this interface could be grown. Other faces, endings or oxygen contents can give very different values."], "substrate": {"formula": "GaN", "space_group": "P6_3mc", "lattice_lengths_A": [3.182, 3.182, 5.183], "face": "(11-20)", "cells_in_the_ending": 1, "outer_planes_before_relaxing": "Ga₂N₂, Ga₂N₂ at 1.6 Å", "on_the_relaxed_bare_face": "each element's outermost atom lies at a depth of 0.0 Å for N and 0.2 Å for Ga", "hse06_gap_eV": 3.2, "r2scan_rvv10_gap_without_spin_orbit_coupling_eV": 2.32, "spin_orbit_coupling_included": true, "bare_ionisation_energy_eV": 6.63, "bare_electron_affinity_eV": 3.43}, "film": {"formula": "AlAs", "space_group": "F-43m", "lattice_lengths_A": [5.667, 5.667, 5.667], "face": "(110)", "cells_in_the_ending": 1, "outer_planes_before_relaxing": "AlAs, AlAs at 2.0 Å", "on_the_relaxed_bare_face": "each element's outermost atom lies at a depth of 0.0 Å for As and 0.7 Å for Al", "note": "The lattice lengths are the unstrained crystal's, and the bare levels the strained film's.", "hse06_gap_eV": 1.98, "r2scan_rvv10_gap_without_spin_orbit_coupling_eV": 1.76, "spin_orbit_coupling_included": true, "bare_ionisation_energy_eV": 5.62, "bare_electron_affinity_eV": 3.64}, "fit": "4 cells of AlAs(110) on 3 of GaN(11-20), with [001] along [1-100], in 85.7 Å² and 216 atoms; the film is strained by −2.7% and −3.0% in the plane and +1.8% along its normal", "values": {"valence_offset_eV": 1.11, "conduction_offset_eV": -0.11, "work_of_separation_J_per_m2": 1.43, "shortest_distance_across_A": 1.84, "interface_dipole_eV": 0.11, "alignment": "between types I and II, as the two conduction edges are nearly level"}, "standard_errors": {}, "definitions": {"valence_offset_eV": "The film's valence edge less the substrate's.", "conduction_offset_eV": "The film's conduction edge less the substrate's.", "work_of_separation_J_per_m2": "The energy to part the interface into two relaxed slabs, with the film still strained.", "shortest_distance_across_A": "The shortest distance between an atom of the substrate and one of the film.", "interface_dipole_eV": "How far joining raises the film's levels against the substrate's, from where a common vacuum level puts them."}, "search": ["the learned potential PET-MAD, with D3's dispersion, relaxed 32 placings, and has a work of separation of 1.38 J/m² for this one", "GaN ends, before relaxing and in one cell of its face, in Ga₂N₂, Ga₂N₂ at 1.6 Å", "AlAs ends, before relaxing and in one cell of its face, in AlAs, AlAs at 2.0 Å"], "other_endings": [], "bonding": "shortest distance across 1.84 Å (Al–N, the film's atom first); contacts within 1.17 times their covalent radii and 0.7 Å of both atoms' shortest: Al–N 3.5 per nm² at 1.84–1.92 Å, As–N 2.3 per nm² at 1.96–1.99 Å, As–Ga 3.5 per nm² at 2.39–2.47 Å, Al–Ga 2.3 per nm² at 2.39–2.47 Å", "structure": {"cell_A": [[0.0, 5.512, 0.0], [-15.548, 0.0, 0.0], [0.0, 0.0, 50.4]], "symbols": "Ga Ga N N Ga Ga N N Ga Ga N N Ga Ga N N Ga Ga N N Ga Ga N N Ga Ga N N Ga Ga N N Ga Ga N N Ga Ga N N Ga Ga N N Ga Ga N N Ga Ga N N Ga Ga N N Ga Ga N N Ga Ga N N Ga Ga N N Ga Ga N N Ga Ga N N Ga Ga N N Ga Ga N N Ga Ga N N Ga Ga N N Ga Ga N N Ga Ga N N Ga Ga N N Ga Ga N N Ga Ga N N Ga Ga N N Ga Ga N N Ga Ga N N Ga Ga N N Ga Ga N N Ga Ga N N Ga Ga N N Ga Ga N N Al As Al As Al As Al As Al As Al As Al As Al As Al As Al As Al As Al As Al As Al As Al As Al As Al As Al As Al As Al As Al As Al As Al As Al As Al As Al As Al As Al As Al As Al As Al As Al As Al As Al As Al As Al As", "substrate_atoms": 144, "positions_from_the_learned_potential_A": [[-5.31, 0.73, 7.51], [-7.9, 4.78, 7.51], [-7.12, 0.93, 7.28], [-9.71, 4.57, 7.28], [-5.18, 3.65, 8.83], [-7.77, 1.86, 8.83], [-7.13, 3.68, 8.87], [-9.72, 1.84, 8.87], [-5.19, 0.91, 10.49], [-7.78, 4.6, 10.49], [-7.14, 0.93, 10.46], [-9.73, 4.58, 10.46], [-5.18, 3.67, 12.05], [-7.77, 1.84, 12.05], [-7.14, 3.67, 12.05], [-9.73, 1.84, 12.05], [-5.18, 0.92, 13.64], [-7.77, 4.59, 13.64], [-7.14, 0.92, 13.64], [-9.73, 4.59, 13.64], [-5.18, 3.67, 15.24], [-7.77, 1.84, 15.24], [-7.14, 3.67, 15.24], [-9.73, 1.84, 15.24], [-5.18, 0.92, 16.83], [-7.77, 4.59, 16.83], [-7.14, 0.92, 16.83], [-9.73, 4.59, 16.83], [-5.18, 3.67, 18.42], [-7.77, 1.84, 18.42], [-7.14, 3.67, 18.42], [-9.73, 1.84, 18.42], [-5.19, 0.91, 20.02], [-7.77, 4.6, 19.99], [-7.13, 0.91, 20.0], [-9.73, 4.6, 20.0], [-5.2, 3.66, 21.63], [-7.76, 1.83, 21.6], [-7.13, 3.66, 21.54], [-9.72, 1.84, 21.59], [-5.22, 0.86, 23.25], [-7.81, 4.55, 23.15], [-7.15, 0.85, 23.15], [-9.78, 4.61, 23.17], [-5.36, 3.56, 24.79], [-7.85, 1.78, 24.8], [-7.19, 3.49, 24.54], [-9.88, 1.85, 24.8], [-0.13, 0.73, 7.51], [-2.72, 4.78, 7.51], [-1.93, 0.93, 7.28], [-4.52, 4.57, 7.28], [-0.0, 3.65, 8.83], [-2.59, 1.86, 8.83], [-1.95, 3.68, 8.87], [-4.54, 1.84, 8.87], [-0.01, 0.91, 10.49], [-2.6, 4.6, 10.49], [-1.96, 0.93, 10.46], [-4.55, 4.58, 10.46], [-0.0, 3.67, 12.05], [-2.59, 1.84, 12.05], [-1.95, 3.67, 12.05], [-4.54, 1.84, 12.05], [-0.0, 0.92, 13.64], [-2.59, 4.59, 13.64], [-1.95, 0.92, 13.64], [-4.54, 4.59, 13.64], [-0.0, 3.67, 15.24], [-2.59, 1.84, 15.24], [-1.95, 3.67, 15.24], [-4.54, 1.84, 15.24], [-0.0, 0.92, 16.83], [-2.59, 4.59, 16.83], [-1.95, 0.92, 16.83], [-4.54, 4.59, 16.83], [-0.0, 3.67, 18.42], [-2.59, 1.84, 18.42], [-1.95, 3.67, 18.42], [-4.54, 1.84, 18.42], [-0.0, 0.91, 19.99], [-2.6, 4.6, 20.0], [-1.95, 0.92, 20.02], [-4.54, 4.58, 20.04], [-0.0, 3.66, 21.57], [-2.61, 1.86, 21.56], [-1.96, 3.69, 21.63], [-4.54, 1.81, 21.66], [-15.49, 0.89, 23.15], [-2.58, 4.66, 23.19], [-1.9, 0.96, 23.19], [-4.51, 4.54, 23.29], [-15.33, 3.59, 24.76], [-2.56, 2.05, 24.56], [-1.76, 3.77, 24.84], [-4.4, 1.79, 24.89], [-10.49, 0.73, 7.51], [-13.08, 4.78, 7.51], [-12.3, 0.93, 7.28], [-14.89, 4.57, 7.28], [-10.37, 3.65, 8.83], [-12.96, 1.86, 8.83], [-12.32, 3.68, 8.87], [-14.91, 1.84, 8.87], [-10.37, 0.91, 10.49], [-12.96, 4.6, 10.49], [-12.33, 0.93, 10.46], [-14.92, 4.58, 10.46], [-10.37, 3.67, 12.05], [-12.96, 1.84, 12.05], [-12.32, 3.67, 12.05], [-14.91, 1.84, 12.05], [-10.37, 0.92, 13.64], [-12.96, 4.59, 13.64], [-12.32, 0.92, 13.64], [-14.91, 4.59, 13.64], [-10.37, 3.67, 15.24], [-12.96, 1.84, 15.24], [-12.32, 3.67, 15.24], [-14.91, 1.84, 15.24], [-10.37, 0.92, 16.83], [-12.96, 4.59, 16.83], [-12.32, 0.92, 16.83], [-14.91, 4.59, 16.83], [-10.37, 3.67, 18.42], [-12.96, 1.84, 18.42], [-12.32, 3.67, 18.42], [-14.91, 1.84, 18.42], [-10.36, 0.92, 20.0], [-12.95, 4.6, 19.98], [-12.32, 0.92, 19.99], [-14.91, 4.59, 20.01], [-10.36, 3.67, 21.57], [-12.96, 1.86, 21.55], [-12.32, 3.68, 21.57], [-14.92, 1.83, 21.58], [-10.4, 0.94, 23.16], [-12.95, 4.63, 23.11], [-12.35, 0.95, 23.12], [-14.9, 4.56, 23.15], [-10.36, 3.72, 24.77], [-12.85, 1.76, 24.83], [-12.41, 3.78, 24.77], [-14.87, 1.73, 24.77], [-15.31, 0.15, 42.4], [-1.7, 4.49, 43.12], [-1.7, 3.37, 40.93], [-15.31, 1.94, 40.79], [-15.3, 0.58, 38.76], [-1.7, 4.66, 38.82], [-1.7, 3.36, 36.75], [-15.3, 1.94, 36.75], [-15.3, 0.6, 34.71], [-1.7, 4.69, 34.71], [-1.7, 3.36, 32.67], [-15.3, 1.94, 32.67], [-15.31, 0.65, 30.58], [-1.67, 4.69, 30.6], [-1.7, 3.51, 28.48], [-15.34, 1.96, 28.45], [-15.19, 0.76, 26.31], [-1.87, 5.0, 26.38], [-3.65, 0.15, 42.4], [-5.59, 4.49, 43.12], [-5.59, 3.37, 40.93], [-3.64, 1.94, 40.79], [-3.64, 0.58, 38.76], [-5.59, 4.66, 38.82], [-5.59, 3.36, 36.75], [-3.64, 1.94, 36.75], [-3.64, 0.6, 34.71], [-5.59, 4.69, 34.71], [-5.59, 3.36, 32.67], [-3.64, 1.94, 32.67], [-3.6, 0.6, 30.63], [-5.57, 4.74, 30.71], [-5.59, 3.24, 28.85], [-3.56, 1.98, 28.59], [-4.1, 0.86, 26.51], [-5.52, 4.61, 26.93], [-7.53, 0.15, 42.4], [-9.48, 4.49, 43.12], [-9.47, 3.37, 40.93], [-7.53, 1.94, 40.79], [-7.53, 0.58, 38.76], [-9.47, 4.66, 38.82], [-9.47, 3.36, 36.75], [-7.53, 1.94, 36.75], [-7.53, 0.6, 34.71], [-9.47, 4.69, 34.71], [-9.47, 3.36, 32.67], [-7.53, 1.94, 32.67], [-7.54, 0.61, 30.67], [-9.49, 4.72, 30.71], [-9.51, 3.31, 28.76], [-7.56, 1.89, 28.65], [-7.55, 0.33, 26.7], [-9.66, 4.7, 26.83], [-11.42, 0.15, 42.4], [-13.36, 4.49, 43.12], [-13.36, 3.37, 40.93], [-11.42, 1.94, 40.79], [-11.42, 0.58, 38.76], [-13.36, 4.66, 38.82], [-13.36, 3.36, 36.75], [-11.42, 1.94, 36.75], [-11.42, 0.6, 34.71], [-13.36, 4.69, 34.71], [-13.36, 3.36, 32.67], [-11.42, 1.94, 32.67], [-11.45, 0.59, 30.63], [-13.4, 4.68, 30.56], [-13.32, 3.31, 28.51], [-11.42, 1.9, 28.59], [-10.91, 1.14, 26.26], [-13.49, 4.4, 26.26]], "relaxed_positions_A": [[-5.31, 0.73, 7.51], [-7.9, 4.78, 7.51], [-7.12, 0.93, 7.28], [-9.71, 4.57, 7.28], [-5.18, 3.65, 8.83], [-7.77, 1.86, 8.83], [-7.13, 3.68, 8.87], [-9.72, 1.84, 8.87], [-5.19, 0.91, 10.49], [-7.78, 4.6, 10.49], [-7.14, 0.93, 10.46], [-9.73, 4.58, 10.46], [-5.18, 3.67, 12.05], [-7.77, 1.84, 12.05], [-7.14, 3.67, 12.05], [-9.73, 1.84, 12.05], [-5.18, 0.92, 13.64], [-7.77, 4.59, 13.64], [-7.14, 0.92, 13.64], [-9.73, 4.59, 13.64], [-5.18, 3.67, 15.24], [-7.77, 1.84, 15.24], [-7.14, 3.67, 15.24], [-9.73, 1.84, 15.24], [-5.18, 0.92, 16.83], [-7.77, 4.59, 16.83], [-7.14, 0.92, 16.83], [-9.73, 4.59, 16.83], [-5.18, 3.67, 18.42], [-7.77, 1.84, 18.42], [-7.14, 3.67, 18.42], [-9.73, 1.84, 18.42], [-5.19, 0.91, 20.03], [-7.77, 4.6, 19.99], [-7.13, 0.92, 19.99], [-9.73, 4.6, 20.0], [-5.2, 3.66, 21.64], [-7.76, 1.83, 21.6], [-7.13, 3.66, 21.53], [-9.72, 1.84, 21.59], [-5.22, 0.86, 23.27], [-7.81, 4.55, 23.16], [-7.14, 0.85, 23.14], [-9.78, 4.61, 23.17], [-5.36, 3.55, 24.79], [-7.85, 1.78, 24.82], [-7.19, 3.5, 24.54], [-9.88, 1.85, 24.81], [-0.13, 0.73, 7.51], [-2.72, 4.78, 7.51], [-1.93, 0.93, 7.28], [-4.52, 4.57, 7.28], [-0.0, 3.65, 8.83], [-2.59, 1.86, 8.83], [-1.95, 3.68, 8.87], [-4.54, 1.84, 8.87], [-0.01, 0.91, 10.49], [-2.6, 4.6, 10.49], [-1.96, 0.93, 10.46], [-4.55, 4.58, 10.46], [-0.0, 3.67, 12.05], [-2.59, 1.84, 12.05], [-1.95, 3.67, 12.05], [-4.54, 1.84, 12.05], [-0.0, 0.92, 13.64], [-2.59, 4.59, 13.64], [-1.95, 0.92, 13.64], [-4.54, 4.59, 13.64], [-0.0, 3.67, 15.24], [-2.59, 1.84, 15.24], [-1.95, 3.67, 15.24], [-4.54, 1.84, 15.24], [-0.0, 0.92, 16.83], [-2.59, 4.59, 16.83], [-1.95, 0.92, 16.83], [-4.54, 4.59, 16.83], [-0.0, 3.67, 18.42], [-2.59, 1.84, 18.42], [-1.95, 3.67, 18.42], [-4.54, 1.84, 18.42], [-0.0, 0.91, 19.99], [-2.6, 4.59, 20.01], [-1.95, 0.92, 20.01], [-4.54, 4.58, 20.04], [-0.0, 3.65, 21.57], [-2.61, 1.85, 21.57], [-1.95, 3.69, 21.64], [-4.54, 1.81, 21.67], [-15.48, 0.86, 23.15], [-2.58, 4.65, 23.21], [-1.9, 0.96, 23.19], [-4.5, 4.55, 23.29], [-15.33, 3.55, 24.75], [-2.55, 2.03, 24.59], [-1.75, 3.76, 24.86], [-4.4, 1.79, 24.91], [-10.49, 0.73, 7.51], [-13.08, 4.78, 7.51], [-12.3, 0.93, 7.28], [-14.89, 4.57, 7.28], [-10.37, 3.65, 8.83], [-12.96, 1.86, 8.83], [-12.32, 3.68, 8.87], [-14.91, 1.84, 8.87], [-10.37, 0.91, 10.49], [-12.96, 4.6, 10.49], [-12.33, 0.93, 10.46], [-14.92, 4.58, 10.46], [-10.37, 3.67, 12.05], [-12.96, 1.84, 12.05], [-12.32, 3.67, 12.05], [-14.91, 1.84, 12.05], [-10.37, 0.92, 13.64], [-12.96, 4.59, 13.64], [-12.32, 0.92, 13.64], [-14.91, 4.59, 13.64], [-10.37, 3.67, 15.24], [-12.96, 1.84, 15.24], [-12.32, 3.67, 15.24], [-14.91, 1.84, 15.24], [-10.37, 0.92, 16.83], [-12.96, 4.59, 16.83], [-12.32, 0.92, 16.83], [-14.91, 4.59, 16.83], [-10.37, 3.67, 18.42], [-12.96, 1.84, 18.42], [-12.32, 3.67, 18.42], [-14.91, 1.84, 18.42], [-10.36, 0.92, 20.01], [-12.95, 4.6, 19.99], [-12.32, 0.92, 19.99], [-14.91, 4.59, 20.0], [-10.36, 3.67, 21.59], [-12.96, 1.86, 21.56], [-12.32, 3.68, 21.57], [-14.91, 1.82, 21.58], [-10.39, 0.94, 23.17], [-12.94, 4.63, 23.13], [-12.35, 0.94, 23.12], [-14.89, 4.54, 23.15], [-10.36, 3.71, 24.79], [-12.83, 1.75, 24.84], [-12.41, 3.77, 24.8], [-14.87, 1.69, 24.77], [-15.29, 0.16, 42.46], [-1.68, 4.49, 43.17], [-1.68, 3.38, 40.99], [-15.29, 1.94, 40.84], [-15.28, 0.59, 38.81], [-1.68, 4.67, 38.87], [-1.68, 3.36, 36.8], [-15.28, 1.94, 36.8], [-15.29, 0.61, 34.76], [-1.68, 4.7, 34.76], [-1.68, 3.36, 32.72], [-15.28, 1.94, 32.72], [-15.28, 0.66, 30.62], [-1.64, 4.7, 30.65], [-1.69, 3.5, 28.52], [-15.31, 1.98, 28.49], [-15.13, 0.76, 26.34], [-1.84, 5.02, 26.4], [-3.63, 0.16, 42.46], [-5.57, 4.49, 43.17], [-5.57, 3.38, 40.99], [-3.63, 1.94, 40.84], [-3.62, 0.59, 38.81], [-5.57, 4.67, 38.87], [-5.57, 3.36, 36.8], [-3.62, 1.94, 36.8], [-3.62, 0.61, 34.76], [-5.57, 4.7, 34.76], [-5.57, 3.36, 32.72], [-3.62, 1.94, 32.72], [-3.58, 0.6, 30.67], [-5.56, 4.74, 30.75], [-5.58, 3.23, 28.88], [-3.54, 1.97, 28.62], [-4.1, 0.87, 26.53], [-5.49, 4.59, 26.95], [-7.51, 0.16, 42.46], [-9.46, 4.49, 43.17], [-9.45, 3.38, 40.99], [-7.51, 1.94, 40.84], [-7.51, 0.59, 38.81], [-9.45, 4.67, 38.87], [-9.45, 3.36, 36.8], [-7.51, 1.94, 36.8], [-7.51, 0.61, 34.76], [-9.45, 4.7, 34.76], [-9.45, 3.36, 32.72], [-7.51, 1.94, 32.72], [-7.53, 0.62, 30.71], [-9.46, 4.71, 30.75], [-9.5, 3.31, 28.79], [-7.55, 1.87, 28.67], [-7.53, 0.32, 26.68], [-9.66, 4.69, 26.85], [-11.4, 0.16, 42.46], [-13.35, 4.49, 43.17], [-13.34, 3.38, 40.99], [-11.4, 1.94, 40.84], [-11.4, 0.59, 38.81], [-13.34, 4.67, 38.87], [-13.34, 3.36, 36.8], [-11.4, 1.94, 36.8], [-11.4, 0.61, 34.76], [-13.34, 4.7, 34.76], [-13.34, 3.36, 32.72], [-11.4, 1.94, 32.72], [-11.42, 0.6, 30.67], [-13.37, 4.69, 30.61], [-13.29, 3.33, 28.55], [-11.4, 1.88, 28.61], [-10.91, 1.15, 26.27], [-13.56, 4.36, 26.28]], "largest_force_eV_per_A": 0.076}, "run_times": ["structure search with the learned potential PET-MAD and D3 (216 atoms): 525 s on 16 vCPUs (AMD EPYC).", "r²SCAN+rVV10 potentials and edges of a bulk crystal in our DFT code, 2 runs (2 to 4 atoms): 4 to 6 s each on 16 vCPUs (AMD EPYC, Intel Xeon).", "HSE06 band edges of a bulk crystal in our DFT code, 2 runs (2 to 4 atoms): 6 to 9 s each on 16 vCPUs (AMD EPYC, Intel Xeon).", "r²SCAN+rVV10 relaxation of a slab in our DFT code, 3 runs (72 to 216 atoms): 146 to 1,295 s each on 16 vCPUs (AMD EPYC, Intel Xeon).", "r²SCAN+rVV10 single point of a slab in our DFT code, 3 runs (72 to 216 atoms): 52 to 311 s each on 16 vCPUs (AMD EPYC, Intel Xeon)."]}